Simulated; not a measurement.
{"material": "Pca2₁ PtGeSe(010) on F-43m CdS(100)", "family": "junctions of semiconductors and insulators", "design": {"substrate": "CdS F-43m", "film": "PtGeSe", "fit": 1}, "method": "One abrupt interface between two stoichiometric slabs in vacuum, at 0 K, with the film strained to the substrate. Indices are on the axes of each space group's standard setting. Each crystal was relaxed beforehand in r²SCAN+rVV10 in VASP. The learned potential PET-MAD ranked its faces and endings, and with D3 chose the arrangement, and but for magnetic metals and some other magnets set the film's thinning and inner displacements and each slab's far face, which DFT holds as they are. r²SCAN+rVV10 in our DFT code (PAW, 480 eV, dipole correction) relaxed up to 6 Å on each side of the interface, and the same atoms of each slab alone, for up to three pairs of endings. The values are those of the pair with the highest work of separation less the cost of its two cuts, which is the potential's less what the bare slabs gain in DFT. Band edges are those of the unstrained bulk crystals in HSE06, plus any spin–orbit shift from r²SCAN in VASP, lined up by the atoms' potentials in each slab's middle, and followed to the interface along any field there.", "check_against_measurements": {"summary": "The valence offsets were compared with published measurements on 103 pairs, whatever face was measured, and the conduction offsets on 40, many of them derived from measured gaps. They were 0.91 and 0.93 eV off (root mean square). Half of the valence offsets were within 0.38 eV, but 19 missed by over 1 eV, and the worst by 3.9 eV. Sorted afterwards, those with a face that is said to be made neutral by a partly filled plane, or with a warning of a field, did no better than predicting no change, and those with a gap of over 6 eV were about 1.2 eV off. The work and the dipole are unchecked. About a fifth of the library was added after this comparison: most of its magnets, ordered alloys and semimetals, every crystal of over 24 atoms, and those with Pr, Nd or a noble gas.", "properties": {"valence offset": {"bar": "missed, with a mean error in a change of 0.92 eV, against a bar of 0.35 and 1.76 for predicting no change", "least_change_taken_as_resolved": "0.95 eV"}, "conduction offset": {"bar": "missed, with a mean error in a change of 0.70 eV, against a bar of 0.35 and 1.42 for predicting no change", "least_change_taken_as_resolved": "0.95 eV"}}}, "known_limit": "Our DFT code often warns that a k-mesh, which is shifted off Γ, lacks the crystal's symmetry. For 107 bulk crystals with that warning, the HSE06 gaps were within 0.1 eV of VASP's. Its effect on the slabs is untested.", "warnings": ["Nothing tests how far the two crystals would react in time, or whether this interface could be grown. Other faces, endings or oxygen contents can give very different values."], "caution": "Some of these results are doubtful; see the notes after them.", "substrate": {"formula": "CdS", "space_group": "F-43m", "lattice_lengths_A": [5.862, 5.862, 5.862], "face": "(100)", "cells_in_the_ending": 2, "outer_planes_before_relaxing": "Cd, S₂ at 1.5 Å, Cd₂ at 2.9 Å", "on_the_relaxed_bare_face": "each element's outermost atom lies at a depth of 0.0 Å for Cd and 0.2 Å for S", "hse06_gap_eV": 2.11, "r2scan_rvv10_gap_without_spin_orbit_coupling_eV": 1.5, "spin_orbit_coupling_included": true, "bare_ionisation_energy_eV": 6.21, "bare_electron_affinity_eV": 4.1}, "film": {"formula": "PtGeSe", "space_group": "Pca2_1", "lattice_lengths_A": [6.037, 6.093, 6.01], "face": "(010)", "cells_in_the_ending": 1, "outer_planes_before_relaxing": "Se₂, Pt₂ at 0.8 Å, Ge₂ at 1.5 Å, Ge₂ at 3.0 Å", "on_the_relaxed_bare_face": "each element's outermost atom lies at a depth of 0.0 Å for Se, 1.0 Å for Pt and 1.6 Å for Ge", "note": "The lattice lengths are the unstrained crystal's, and the bare levels the strained film's.", "hse06_gap_eV": 0.9, "r2scan_rvv10_gap_without_spin_orbit_coupling_eV": 0.67, "spin_orbit_coupling_included": true, "bare_ionisation_energy_eV": 5.88, "bare_electron_affinity_eV": 4.98}, "fit": "1 cell of PtGeSe(010) on 2 of CdS(100), with [100] along [001], in 34.4 Å² and 80 atoms; the film is strained by −2.5% and −2.9% in the plane and +1.9% along its normal", "values": {"valence_offset_eV": 0.56, "conduction_offset_eV": -0.65, "work_of_separation_J_per_m2": 0.6, "shortest_distance_across_A": 2.95, "interface_dipole_eV": 0.23, "alignment": "straddling (type I), with the lower conduction edge in PtGeSe and the higher valence edge in PtGeSe"}, "standard_errors": {"work_of_separation_J_per_m2": 0.15, "valence_offset_eV": 0.14, "conduction_offset_eV": 0.14, "interface_dipole_eV": 0.66, "shortest_distance_across_A": 0.25}, "definitions": {"valence_offset_eV": "The film's valence edge less the substrate's.", "conduction_offset_eV": "The film's conduction edge less the substrate's.", "work_of_separation_J_per_m2": "The energy to part the interface into two relaxed slabs, with the film still strained.", "shortest_distance_across_A": "The shortest distance between an atom of the substrate and one of the film.", "interface_dipole_eV": "How far joining raises the film's levels against the substrate's, from where a common vacuum level puts them.", "standard_errors": "Rough allowances for tied endings, a field in a slab, charge in r²SCAN's bands or a semimetal's gap on the k-mesh. They aren't statistical, and leave out the method's own error."}, "search": ["the learned potential PET-MAD, with D3's dispersion, relaxed 32 placings of 2 pairs of endings, and has a work of separation of 0.65 J/m² for this one", "CdS(100) is made neutral by a partly filled outer plane, and ends, before relaxing and in 2 cells of its face, in Cd, S₂ at 1.5 Å, Cd₂ at 2.9 Å", "PtGeSe ends, before relaxing and in one cell of its face, in Se₂, Pt₂ at 0.8 Å, Ge₂ at 1.5 Å, Ge₂ at 3.0 Å"], "other_endings": ["in the same DFT with CdS ending in S, Cd₂ at 1.5 Å, S₂ at 2.9 Å, which ranks 0.01 J/m² behind: valence offset +0.85 eV, conduction offset −0.36 eV, dipole −1.09 eV and work of separation 0.90 J/m², with a bare ionisation energy of 7.82 eV for CdS and Pt–S nearest across (its joined cell's furthest atom, of S, moved 1.17 Å)", "another pair of endings ties with the first, in this ranking or in the potential's alone, so its values could have come first"], "bonding": "shortest distance across 2.95 Å (Se–Cd, the film's atom first); contacts within 1.17 times their covalent radii and 0.7 Å of both atoms' shortest: Se–Cd 5.8 per nm² at 2.95–3.07 Å, Pt–Cd 2.9 per nm² at 3.06 Å", "structure": {"cell_A": [[4.145, 4.145, 0.0], [-4.145, 4.145, 0.0], [0.0, 0.0, 60.48]], "symbols": "Cd S S Cd Cd S S Cd Cd S S Cd Cd S S Cd Cd S S Cd Cd S S Cd Cd S S Cd Cd S S Cd Se Se Pt Pt Ge Ge Ge Ge Pt Pt Se Se Se Se Pt Pt Ge Ge Ge Ge Pt Pt Se Se Se Se Pt Pt Ge Ge Ge Ge Pt Pt Se Se Se Se Pt Pt Ge Ge Ge Ge Pt Pt Se Se", "substrate_atoms": 32, "positions_from_the_learned_potential_A": [[0.0, 8.28, 7.1], [1.82, 4.14, 7.3], [-1.82, 4.14, 7.3], [-2.07, 6.21, 8.79], [2.07, 6.22, 8.79], [0.0, 2.06, 10.27], [-0.0, 6.23, 10.27], [-0.0, 0.0, 11.72], [-0.0, 4.15, 11.72], [2.07, 4.15, 13.19], [-2.07, 4.15, 13.19], [-2.07, 6.22, 14.65], [-2.07, 2.07, 14.65], [-0.0, 2.07, 16.12], [-0.0, 6.22, 16.12], [-4.15, 4.15, 17.59], [0.0, 4.15, 17.59], [2.07, 4.15, 19.05], [-2.07, 4.15, 19.05], [2.07, 2.07, 20.52], [-2.07, 2.07, 20.52], [-0.0, 2.07, 21.98], [-0.0, 6.22, 21.98], [-4.15, 4.15, 23.45], [0.0, 4.15, 23.45], [2.06, 4.19, 24.9], [-2.07, 4.09, 24.88], [-2.06, 6.2, 26.27], [-2.06, 2.09, 26.46], [0.08, 1.84, 27.81], [-0.08, 6.43, 27.82], [0.15, 4.14, 28.45], [-0.36, 5.72, 53.38], [0.52, 2.47, 53.38], [1.66, 4.57, 52.43], [-2.46, 4.59, 52.43], [-0.4, 7.59, 51.84], [-1.34, 2.51, 51.84], [0.71, 4.57, 50.23], [-2.47, 5.54, 50.24], [-0.4, 6.6, 49.53], [-0.35, 2.5, 49.53], [2.64, 4.56, 48.74], [-2.46, 3.61, 48.74], [-0.37, 5.68, 47.09], [0.57, 2.47, 47.09], [1.74, 4.56, 46.29], [-2.46, 4.5, 46.3], [-0.37, 7.59, 45.56], [-1.34, 2.47, 45.56], [0.74, 4.54, 44.06], [-2.45, 5.51, 44.06], [-0.39, 6.57, 43.32], [-0.33, 2.49, 43.32], [2.64, 4.55, 42.53], [-2.44, 3.61, 42.53], [-0.37, 5.68, 40.88], [0.57, 2.47, 40.88], [1.74, 4.56, 40.08], [-2.46, 4.5, 40.09], [-0.37, 7.59, 39.35], [-1.34, 2.47, 39.35], [0.74, 4.54, 37.85], [-2.45, 5.51, 37.85], [-0.39, 6.57, 37.11], [-0.33, 2.49, 37.11], [2.64, 4.55, 36.32], [-2.44, 3.61, 36.32], [-0.39, 5.69, 34.67], [0.56, 2.48, 34.67], [1.72, 4.57, 33.89], [-2.47, 4.53, 33.88], [-0.39, 7.6, 33.15], [-1.37, 2.49, 33.18], [0.7, 4.57, 31.64], [-2.47, 5.53, 31.59], [-0.39, 6.64, 30.93], [-0.41, 2.48, 30.96], [2.53, 4.51, 30.1], [-2.42, 3.68, 30.08]], "relaxed_positions_A": [[0.0, 8.28, 7.1], [1.82, 4.14, 7.3], [-1.82, 4.14, 7.3], [-2.07, 6.21, 8.79], [2.07, 6.22, 8.79], [0.0, 2.06, 10.27], [-0.0, 6.23, 10.27], [0.0, 0.0, 11.72], [0.0, 4.15, 11.72], [2.07, 4.15, 13.19], [-2.07, 4.15, 13.19], [-2.07, 6.22, 14.65], [-2.07, 2.07, 14.65], [0.0, 2.07, 16.12], [0.0, 6.22, 16.12], [-4.15, 4.15, 17.59], [0.0, 4.15, 17.59], [2.07, 4.15, 19.05], [-2.07, 4.15, 19.05], [2.07, 2.07, 20.52], [-2.07, 2.07, 20.52], [0.0, 2.07, 21.98], [0.0, 6.22, 21.98], [-4.15, 4.15, 23.45], [0.0, 4.15, 23.45], [2.06, 4.19, 24.91], [-2.07, 4.09, 24.9], [-2.05, 6.2, 26.26], [-2.06, 2.09, 26.47], [0.09, 1.81, 27.8], [-0.09, 6.4, 27.85], [0.15, 4.11, 28.43], [-0.38, 5.74, 53.38], [0.51, 2.49, 53.38], [1.65, 4.59, 52.43], [-2.47, 4.61, 52.43], [-0.41, 7.61, 51.84], [-1.35, 2.53, 51.84], [0.7, 4.59, 50.23], [-2.48, 5.56, 50.24], [-0.41, 6.62, 49.53], [-0.36, 2.52, 49.53], [2.63, 4.58, 48.74], [-2.47, 3.63, 48.74], [-0.38, 5.7, 47.09], [0.56, 2.49, 47.09], [1.73, 4.58, 46.29], [-2.47, 4.52, 46.3], [-0.39, 7.61, 45.56], [-1.35, 2.49, 45.56], [0.72, 4.56, 44.06], [-2.46, 5.53, 44.06], [-0.4, 6.59, 43.32], [-0.34, 2.51, 43.32], [2.63, 4.57, 42.53], [-2.45, 3.63, 42.53], [-0.38, 5.7, 40.88], [0.56, 2.49, 40.88], [1.73, 4.58, 40.08], [-2.47, 4.52, 40.09], [-0.39, 7.61, 39.35], [-1.35, 2.49, 39.35], [0.72, 4.56, 37.85], [-2.46, 5.53, 37.85], [-0.4, 6.59, 37.11], [-0.34, 2.51, 37.11], [2.63, 4.57, 36.32], [-2.45, 3.63, 36.32], [-0.39, 5.7, 34.67], [0.55, 2.5, 34.67], [1.72, 4.58, 33.88], [-2.48, 4.54, 33.87], [-0.4, 7.62, 33.15], [-1.38, 2.51, 33.18], [0.72, 4.57, 31.64], [-2.47, 5.52, 31.59], [-0.4, 6.64, 30.94], [-0.41, 2.49, 30.97], [2.56, 4.51, 30.09], [-2.41, 3.67, 30.07]], "largest_force_eV_per_A": 0.029}, "notes_on_the_results": {"warnings": ["CdS's bare levels, and so the dipole, are those of its partly filled plane, and may be far from a real surface's. So may the line-up, where the crystals hardly bond.", "Alone, the slab of CdS has rearranged, moving an atom of Cd by 1.2 Å, much as in the joined cell. Its bare levels are that slab's, and the work is measured against it."]}, "run_times": ["structure search with the learned potential PET-MAD and D3 (80 atoms): 155 s on 16 vCPUs (Intel Xeon).", "r²SCAN+rVV10 potentials and edges of a bulk crystal in our DFT code, 2 runs (2 to 12 atoms): 9 to 13 s each on 16 vCPUs (AMD EPYC, Intel Xeon).", "HSE06 band edges of a bulk crystal in our DFT code, 2 runs (2 to 12 atoms): 7 to 22 s each on 16 vCPUs (AMD EPYC, Intel Xeon).", "r²SCAN+rVV10 relaxation of a slab in our DFT code, 5 runs (32 to 80 atoms): 28 to 614 s each on 16 vCPUs (AMD EPYC, Intel Xeon).", "r²SCAN+rVV10 single point of a slab in our DFT code, 5 runs (32 to 80 atoms): 18 to 129 s each on 16 vCPUs (AMD EPYC)."]}